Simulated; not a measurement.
{"formula": "Ca2CoIn3", "space_group": "P6_3/mmc", "property": "a calculation that gave no result", "of": {"calculation": "relaxation and ground state"}, "method": {"name": "r²SCAN", "program": "dft"}, "structure": {"cell": {"a": 5.894, "c": 9.334}, "sites": [["Ca", "4f", "1/3", "2/3", 0.0554], ["Co", "2a", 0, 0, 0], ["In", "6h", 0.8392, 0.6784, 0.25]], "relaxed_in": null, "starting_structure": "a guess, made by putting other elements into a known structure and scaling its cell"}, "notes_on_the_results": {"notes": ["The electrons settled in another state when the bands were calculated."]}, "run_times": {"relaxation_and_ground_state": ["The learned potential PET-OMat, first guess at the structure, which DFT may not use (12 atoms): 9 s on 4 vCPUs (AMD EPYC).", "r²SCAN single point, 4 runs (12 atoms): from 12 s (144 k-points, light settings) to 31 s (144 k-points, spin-polarised, light settings) on 4 vCPUs (AMD EPYC), summing to 88 s.", "r²SCAN single point, 11 runs (spin-polarised): from 20 s (24 atoms, 72 k-points, light settings) to 50 s (24 atoms, 160 k-points) on 16 vCPUs (AMD EPYC), summing to 5.5 min.", "r²SCAN relaxation, 6 runs (spin-polarised): from 19 s (12 atoms, 180 k-points, 5 steps) to 80 s (24 atoms, 160 k-points, 5 steps) on 16 vCPUs (AMD EPYC), summing to 3.8 min.", "r²SCAN single point with band energies, 3 runs (24 atoms, 160 k-points, bands at 111 k-points, spin-polarised): 99 s to 1.9 min each on 16 vCPUs (AMD EPYC), summing to 5.2 min.", "r²SCAN single point with band energies, 2 runs (24 atoms, 160 k-points, bands at 111 k-points, spin-polarised): 4.7 to 9.7 min each on 32 vCPUs.", "Together these used 12 vCPU-hours."]}}